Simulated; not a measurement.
{"property": "how strain changes a point defect's energies", "host": "zinc-blende GaAs", "formula": "GaAs", "defect": "N on a site of As paired with a vacancy of Ga", "symbol": "N_As–v_Ga", "method": "Plane-wave PAW DFT, in a supercell of 256 sites with one k-point away from Γ, Gaussian smearing of 0.01 eV and no symmetry, at 0 K and without vibrations, dispersion or spin–orbit coupling. Each charge starts from its own lowest site, structure and spin, which a search of many sites, rebonded shapes and random moves had found in r²SCAN and HSE06, without strain and with an older build. Other low shapes or spins were tried again here, and any that came lower was taken. HSE06 relaxed the atoms to 0.005 eV/Å without strain, and to 0.01 at each strain of the series. DD-r²SCAN and r²SCAN each moved the atoms again, without strain. Each method has its own lattice and elastic constants, and its cutoff's middle is 510 eV in HSE06, 570 eV in DD-r²SCAN and 570 eV in r²SCAN. DD-r²SCAN is a dielectric-dependent global hybrid on r²SCAN, whose 8.6% of exact exchange is the inverse of r²SCAN's optical permittivity. G₀W₀ gives only the slope of the host's gap, on r²SCAN's orbitals and lattice and among 6×6×6 k-points, and warned that its gap or screening isn't converged. Each relaxed cell was searched for lower electronic states, with an open shell's net spin held. A strained one starts from the unstrained structure and magnetic order, so another form may come lower under strain. Dipoles come from the stress less the perfect supercell's, averaged over the defect's own symmetry. Charged formation energies have Kumagai and Oba's correction, with r²SCAN's static permittivity and its slope in the strain. Their dipoles take the band edge's own slope, in place of the program's estimated offset.", "known_error": "Against measurements, and as a share of their mean size, HSE06 missed the volumes of 12 dopants in Si, Ge, GaAs and diamond by 20% on average, the pressure shifts of 16 levels in Si, Ge, GaAs and InP by 19%, and the traceless dipoles of 6 defects in Si and diamond by 26%, with every clear sign right. Most of those levels' shifts are largely the band's own. No other host was checked, and so no oxide or nitride.", "definitions": "Strain and stress are positive in tension. The conventional cell's a lies along x and its b in the plane of x and y, and tensors are listed as xx, yy, zz, yz, xz and xy. The elastic dipole is minus the formation energy's slope in the strain, with the atoms' chemical potentials fixed. The relaxation volume is that energy's slope in the pressure, where 1 Å³ is 6.24 meV/GPa. It's the crystal's change of volume at a fixed number of sites. An atom's listed neighbours are only its nearest, and may leave out bonds that are over about a tenth longer. So these volumes and the series leave out the new site that a vacancy's atom may take elsewhere, which its formation volume and enthalpy would include. A charged defect's values depend on where its electrons go, and have the Fermi level tied to the valence band's top unless they name the conduction band. Where a strain splits either edge, dipoles and slopes take its mean, while the series takes the highest valence state and the lowest conduction one. Under biaxial strain the crystal is a film on the named plane with a free face, and under uniaxial stress a bar along the named direction with free sides, both by linear elasticity. Slopes are for the printed orientation under each equivalent plane or direction. The series takes at each sign the one that lowers the energy most, as if the defect could turn. Each charge is oriented and turned by itself, so the difference of two charges' printed slopes needn't be a level's.", "notes": ["At the charge -1: Another spin lay close in the search, so the spin is uncertain.", "At a biaxial strain of -2% in HSE06, the charge -2 may have changed its form, as an atom moved 0.30 Å and its spin moved."], "host_crystal": {"space_group": "F-43m", "a_b_c_Å": {"HSE06": [5.683, 5.683, 5.683], "DD-r²SCAN": [5.658, 5.658, 5.658], "r²SCAN": [5.668, 5.668, 5.668]}, "volume_per_atom_Å3": {"HSE06": 22.95, "DD-r²SCAN": 22.64, "r²SCAN": 22.76}, "bulk_modulus_GPa": {"HSE06": 72, "DD-r²SCAN": 75, "r²SCAN": 72}, "elastic_constants_in_HSE06_GPa": {"C11": 117, "C12": 50, "C44": 60}, "band_gap_eV": {"HSE06": 1.29, "DD-r²SCAN": 1.4, "r²SCAN": 0.96}, "gap_under_pressure_meV_per_GPa": {"HSE06": 118.0, "DD-r²SCAN": 113.3, "r²SCAN": 110.7, "G₀W₀": 123.9}, "dipole_to_add_per_unit_charge_for_the_conduction_band_in_HSE06_eV": [8.5, 8.5, 8.5, 0.0, 0.0, 0.0]}, "states": [{"charge": -1, "net_spin_μB": 2, "structure_in_HSE06": {"point_group_within_0.04_Å": "3m", "in_words": "One N has 3 Ga at 1.91 Å, and lies 0.48 Å from a site of As, which in the perfect crystal has 4 neighbours at a mean 2.46 Å. A site of Ga, which in the perfect crystal has 4 neighbours at a mean 2.46 Å, is empty, with 3 As at 2.29 Å and 1 N at 2.95 Å from its middle. The host's other largest moves are Ga by 0.44 Å, Ga by 0.44 Å and Ga by 0.44 Å. The largest moments, in μB, are 0.38 on As, 0.38 on As and 0.38 on As.", "nearest_atoms_Å": ["N 0.85 0.85 -0.85", "Ga 1.80 -0.50 -1.80", "Ga -0.50 1.80 -1.80", "Ga 1.80 1.80 0.50", "As -2.20 -2.20 -0.42", "As 0.42 -2.20 2.20", "As -2.20 0.42 2.20"]}, "Bader_charges_and_volumes_in_HSE06": "N -1.56 e and 20.1 Å³; the perfect host's As -0.81 e and 29.4 Å³; the perfect host's Ga +0.81 e and 16.5 Å³", "elastic_dipole_eV": {"HSE06": [-13.7, -13.7, -13.7, -5.2, -5.2, 5.2], "DD-r²SCAN": [-14.1, -14.1, -14.1, -5.1, -5.1, 5.1], "r²SCAN": [-14.1, -14.1, -14.1, -5.0, -5.0, 5.0]}, "relaxation_volume_Å3": {"HSE06": -30.5, "DD-r²SCAN": -30.1, "r²SCAN": -31.3}, "relaxation_volume_with_the_Fermi_level_at_the_conduction_band_Å3": {"HSE06": -49.4, "DD-r²SCAN": -48.3, "r²SCAN": -49.0}, "slopes_of_the_formation_energy": {"meV_per_%_of_biaxial_strain": {"(0 0 1), (0 1 0), (1 0 0)": {"HSE06": 158, "DD-r²SCAN": 161, "r²SCAN": 162}}, "meV_per_%_of_strain_under_uniaxial_stress": {"[1 1 0], [1 0 -1], [0 1 -1]": {"HSE06": 25, "DD-r²SCAN": 27, "r²SCAN": 29}, "[1 -1 0], [0 1 1], [1 0 1]": {"HSE06": 130, "DD-r²SCAN": 131, "r²SCAN": 131}}}}, {"charge": -2, "net_spin_μB": 1, "structure_in_HSE06": {"point_group_within_0.04_Å": "m", "in_words": "One N has 3 Ga at 1.91 Å, and lies 0.49 Å from a site of As, which in the perfect crystal has 4 neighbours at a mean 2.46 Å. A site of Ga, which in the perfect crystal has 4 neighbours at a mean 2.46 Å, is empty, with 2 As at 2.16 Å, 1 As at 2.44 Å and 1 N at 2.95 Å from its middle. The host's other largest moves are Ga by 0.44 Å, Ga by 0.44 Å, Ga by 0.43 Å and As by 0.31 Å. The largest moments, in μB, are 0.51 on As.", "nearest_atoms_Å": ["N 0.85 0.85 -0.85", "Ga 1.78 -0.52 -1.80", "Ga -0.53 1.79 -1.79", "Ga 1.78 1.80 0.51", "As -2.07 -2.15 -0.37", "As -2.07 0.37 2.15", "As 0.52 -2.29 2.29"]}, "Bader_charges_and_volumes_in_HSE06": "N -1.56 e and 19.8 Å³", "elastic_dipole_eV": {"HSE06": [-15.1, -13.2, -13.2, -2.1, -4.7, 4.7], "DD-r²SCAN": [-15.7, -13.7, -13.7, -1.9, -4.7, 4.7], "r²SCAN": [-15.9, -13.7, -13.7, -1.8, -4.8, 4.8]}, "relaxation_volume_Å3": {"HSE06": -30.8, "DD-r²SCAN": -30.6, "r²SCAN": -32.0}, "relaxation_volume_with_the_Fermi_level_at_the_conduction_band_Å3": {"HSE06": -68.6, "DD-r²SCAN": -67.0, "r²SCAN": -67.4}, "slopes_of_the_formation_energy": {"meV_per_%_of_biaxial_strain": {"(0 0 1), (0 1 0)": {"HSE06": 171, "DD-r²SCAN": 177, "r²SCAN": 179}, "(1 0 0)": {"HSE06": 136, "DD-r²SCAN": 139, "r²SCAN": 139}}, "meV_per_%_of_strain_under_uniaxial_stress": {"[1 1 0], [1 0 -1]": {"HSE06": 36, "DD-r²SCAN": 39, "r²SCAN": 39}, "[1 -1 0], [1 0 1]": {"HSE06": 132, "DD-r²SCAN": 135, "r²SCAN": 137}, "[0 1 1]": {"HSE06": 88, "DD-r²SCAN": 87, "r²SCAN": 87}, "[0 1 -1]": {"HSE06": 46, "DD-r²SCAN": 49, "r²SCAN": 50}}}}, {"charge": -3, "net_spin_μB": 0, "structure_in_HSE06": {"point_group_within_0.04_Å": "3m", "in_words": "One N has 3 Ga at 1.91 Å, and lies 0.50 Å from a site of As, which in the perfect crystal has 4 neighbours at a mean 2.46 Å. A site of Ga, which in the perfect crystal has 4 neighbours at a mean 2.46 Å, is empty, with 3 As at 2.17 Å and 1 N at 2.96 Å from its middle. The host's other largest moves are Ga by 0.43 Å, Ga by 0.43 Å and Ga by 0.43 Å.", "nearest_atoms_Å": ["N 0.85 0.85 -0.85", "Ga 1.78 -0.53 -1.78", "Ga -0.53 1.78 -1.78", "Ga 1.78 1.78 0.53", "As -2.11 -2.11 -0.39", "As 0.39 -2.11 2.11", "As -2.11 0.39 2.11"]}, "Bader_charges_and_volumes_in_HSE06": "N -1.56 e and 19.5 Å³", "elastic_dipole_eV": {"HSE06": [-14.1, -14.1, -14.1, -2.8, -2.8, 2.8], "DD-r²SCAN": [-14.5, -14.5, -14.5, -2.6, -2.6, 2.6], "r²SCAN": [-14.3, -14.3, -14.3, -2.5, -2.5, 2.5]}, "relaxation_volume_Å3": {"HSE06": -31.4, "DD-r²SCAN": -31.0, "r²SCAN": -31.6}, "relaxation_volume_with_the_Fermi_level_at_the_conduction_band_Å3": {"HSE06": -88.1, "DD-r²SCAN": -85.5, "r²SCAN": -84.8}, "slopes_of_the_formation_energy": {"meV_per_%_of_biaxial_strain": {"(0 0 1), (0 1 0), (1 0 0)": {"HSE06": 163, "DD-r²SCAN": 166, "r²SCAN": 164}}, "meV_per_%_of_strain_under_uniaxial_stress": {"[1 1 0], [1 0 -1], [0 1 -1]": {"HSE06": 52, "DD-r²SCAN": 55, "r²SCAN": 55}, "[1 -1 0], [0 1 1], [1 0 1]": {"HSE06": 108, "DD-r²SCAN": 108, "r²SCAN": 106}}}}], "levels": [{"transition": "(-1/-2)", "above_the_valence_band_eV": {"HSE06": 0.44, "DD-r²SCAN": 0.45, "r²SCAN": 0.3}, "growth_of_its_distance_from_the_valence_band_meV_per_GPa": {"HSE06": -2, "DD-r²SCAN": -3, "r²SCAN": -4}, "growth_of_its_distance_from_the_conduction_band_meV_per_GPa": {"HSE06": 120, "DD-r²SCAN": 116, "r²SCAN": 115}}, {"transition": "(-2/-3)", "above_the_valence_band_eV": {"HSE06": 0.68, "DD-r²SCAN": 0.69, "r²SCAN": 0.51}, "growth_of_its_distance_from_the_valence_band_meV_per_GPa": {"HSE06": -4, "DD-r²SCAN": -2, "r²SCAN": 2}, "growth_of_its_distance_from_the_conduction_band_meV_per_GPa": {"HSE06": 122, "DD-r²SCAN": 116, "r²SCAN": 108}}], "agreement_of_the_methods": "Each of the defect's volumes and slopes has 3 methods. Of the 21 that aren't close to zero, they agree on every sign, and their range is a median 4% of the largest size. They agree on the order of the charges' volumes.", "series_in_HSE06": {"hydrostatic_pressure": {"volume_change_%": [-1.5, 0.0, 1.5], "pressure_GPa": [1.12, 0.0, -1.04], "band_gap_eV": [1.413, 1.285, 1.158], "charge_-1": {"change_in_formation_energy_meV": [-220, 0, 193], "mean_distance_from_N_to_its_3_nearest_Ga_Å": [1.904, 1.909, 1.915], "mean_distance_from_an_empty_site_of_Ga_to_its_neighbours_Å": [2.405, 2.456, 2.506]}, "charge_-2": {"change_in_formation_energy_meV": [-224, 0, 196], "mean_distance_from_N_to_its_3_nearest_Ga_Å": [1.903, 1.908, 1.913], "mean_distance_from_an_empty_site_of_Ga_to_its_neighbours_Å": [2.381, 2.428, 2.475]}, "charge_-3": {"change_in_formation_energy_meV": [-229, 0, 202], "mean_distance_from_N_to_its_3_nearest_Ga_Å": [1.902, 1.908, 1.912], "mean_distance_from_an_empty_site_of_Ga_to_its_neighbours_Å": [2.332, 2.367, 2.403]}, "(-1/-2)_above_the_valence_band_eV": [0.44, 0.443, 0.445], "(-2/-3)_above_the_valence_band_eV": [0.674, 0.679, 0.686]}, "biaxial_strain_on_(0 0 1)_unless_another_is_named": {"strain_%": [-2.0, -1.0, 0.0, 1.0, 2.0], "stress_GPa": [-2.67, -1.29, 0.0, 1.2, 2.32], "volume_change_per_unit_strain": 1.15, "band_gap_eV": [1.393, 1.343, 1.285, 1.115, 0.947], "rise_of_the_valence_top_beyond_its_mean_slope_meV": [83, 39, 0, 72, 139], "what_spin–orbit_coupling_would_add_to_that_rise_meV": [1, 0, 0, -30, -49], "charge_-1": {"change_in_formation_energy_meV": [-483, -219, 0, 64, 95], "mean_distance_from_N_to_its_3_nearest_Ga_Å": [1.902, 1.905, 1.909, 1.914, 1.918], "mean_distance_from_an_empty_site_of_Ga_to_its_neighbours_Å": [2.39, 2.422, 2.456, 2.509, 2.562]}, "charge_-2": {"plane": ["(0 0 1)", "(0 0 1)", null, "(1 0 0)", "(1 0 0)"], "change_in_formation_energy_meV": [-623, -274, 0, -17, -49], "mean_distance_from_N_to_its_3_nearest_Ga_Å": [1.9, 1.904, 1.908, 1.912, 1.916], "mean_distance_from_an_empty_site_of_Ga_to_its_neighbours_Å": [2.332, 2.38, 2.428, 2.458, 2.49]}, "charge_-3": {"change_in_formation_energy_meV": [-632, -295, 0, -63, -140], "mean_distance_from_N_to_its_3_nearest_Ga_Å": [1.899, 1.903, 1.908, 1.912, 1.916], "mean_distance_from_an_empty_site_of_Ga_to_its_neighbours_Å": [2.315, 2.341, 2.367, 2.395, 2.424]}, "(-1/-2)_above_the_valence_band_eV": [0.303, 0.388, 0.443, 0.362, 0.299], "(-2/-3)_above_the_valence_band_eV": [0.67, 0.658, 0.679, 0.634, 0.589]}, "uniaxial_stress_along_[1 1 0]_unless_another_is_named": {"strain_%": [-1.0, 0.0, 1.0], "stress_GPa": [-1.25, 0.0, 1.19], "volume_change_per_unit_strain": 0.56, "band_gap_eV": [1.271, 1.285, 1.201], "rise_of_the_valence_top_beyond_its_mean_slope_meV": [60, 0, 34], "what_spin–orbit_coupling_would_add_to_that_rise_meV": [-25, 0, -7], "charge_-1": {"direction": ["[1 -1 0]", null, "[1 1 0]"], "change_in_formation_energy_meV": [-202, 0, -15], "mean_distance_from_N_to_its_3_nearest_Ga_Å": [1.906, 1.909, 1.91], "mean_distance_from_an_empty_site_of_Ga_to_its_neighbours_Å": [2.44, 2.456, 2.473]}, "charge_-2": {"direction": ["[1 -1 0]", null, "[1 1 0]"], "change_in_formation_energy_meV": [-267, 0, -38], "mean_distance_from_N_to_its_3_nearest_Ga_Å": [1.905, 1.908, 1.909], "mean_distance_from_an_empty_site_of_Ga_to_its_neighbours_Å": [2.399, 2.428, 2.444]}, "charge_-3": {"direction": ["[1 -1 0]", null, "[1 1 0]"], "change_in_formation_energy_meV": [-293, 0, -56], "mean_distance_from_N_to_its_3_nearest_Ga_Å": [1.904, 1.908, 1.908], "mean_distance_from_an_empty_site_of_Ga_to_its_neighbours_Å": [2.356, 2.367, 2.382]}, "(-1/-2)_above_the_valence_band_eV": [0.378, 0.443, 0.42], "(-2/-3)_above_the_valence_band_eV": [0.653, 0.679, 0.661]}}, "run_times": ["r²SCAN relaxation and search for lower states of the perfect supercell, in the DFT code (256 atoms): 332 s on 32 vCPUs (AMD EPYC).", "r²SCAN relaxation, in the DFT code, 5 runs (255 atoms): 598 to 1,795 s each on 32 vCPUs (AMD EPYC 9755, Intel Xeon 6975P-C).", "HSE06 relaxation and search for lower states of the perfect supercell, in the DFT code (256 atoms): 126 s on one H200.", "HSE06 relaxation, in the DFT code, 2 runs (255 atoms): 64 to 101 s each on one H100.", "HSE06 relaxation and search for lower states, in the DFT code, 3 runs (255 atoms): 150 to 214 s each on one H100.", "HSE06 relaxations and searches for lower states under strain of the perfect supercell, in the DFT code (256 atoms): 252 s on one H100.", "HSE06 relaxations and searches for lower states under strain of the perfect supercell, in the DFT code, 4 runs (256 atoms): 242 to 463 s each on one H200.", "HSE06 relaxations and searches for lower states under strain, in the DFT code, 3 runs (255 atoms): 1,089 to 1,188 s each on one H100.", "DD-r²SCAN relaxation and search for lower states of the perfect supercell, in the DFT code (256 atoms): 180 s on one H100.", "DD-r²SCAN relaxation and search for lower states, in the DFT code, 3 runs (255 atoms): 180 to 233 s each on one H100.", "r²SCAN relaxation and search for lower states, in the DFT code, 3 runs (255 atoms): 941 to 2,197 s each on 32 vCPUs (AMD EPYC 9755)."]}